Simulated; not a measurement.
{"formula": "Y3Re2O10", "space_group": "C2/m", "property": "band gap", "method": {"name": "HSE06, without phonons or spin–orbit coupling", "program": "dft", "known_error": "We have no test on such magnets, and in our tests on 44 magnetic insulators of 3d metals HSE06 missed the measured gap by 0.7 eV on average."}, "notes": ["Whether the gap is direct is judged in the zone of the magnetic cell, which is twice as large as the crystal's primitive cell and folds its bands.", "Spin–orbit coupling, which is left out, may change this gap.", "An atomic sphere holds only a third to three quarters of a 4d or 5d ion's spin.", "The remaining notes are on the crystal's structure and ground state.", "r²SCAN can choose the wrong magnetic order, or give one to a crystal that really has none."], "caution": "Some of these results are doubtful; see the notes after them.", "values": {"band_gap_eV": 1.27, "gap_type": "indirect", "least_direct_gap_eV": 1.47, "band_gap_with_spin_orbit_eV": null, "sizes_of_the_largest_moments_within_atomic_spheres_μB": {"Re": 0.17}}, "structure": {"cell": {"a": 7.587, "b": 7.467, "c": 6.944, "beta": 114.02}, "sites": [["Y", "2a", 0, 0, 0], ["Y", "4h", 0, 0.2552, 0.5], ["Re", "4i", 0.3671, 0, 0.8226], ["O", "4i", 0.0895, 0, 0.7141], ["O", "4i", 0.3372, 0, 0.5259], ["O", "4i", 0.3411, 0, 0.0909], ["O", "8j", 0.131, 0.2534, 0.2182]], "relaxed_in": "r²SCAN", "starting_structure": "a guess, made by putting other elements into another crystal's structure, and relaxing or resizing it with learned potentials"}, "ground_state": {"method": "r²SCAN", "program": "dft", "energy_above_hull_meV_per_atom": 48, "band_gap_eV": 0.48, "band_gap_with_spin_orbit_eV": 0.45, "magnetic_order": "antiferromagnetic"}, "notes_on_the_results": {"notes": ["HSE06 can hold up moments and open a false gap in a compound of a 4d or 5d metal that is really a metal, as many ruthenates and molybdates are.", "HSE06 with spin–orbit coupling isn't set up here for magnets. The change that the coupling makes in r²SCAN would leave a gap of 1.25 eV, but what it does to this partly filled shell there needn't hold in HSE06."]}, "run_times": {"this_property": ["HSE06 single point with band energies (30 atoms, 24 k-points, bands at 7 k-points, spin-polarised): 1.8 min on 16 vCPUs (Intel Xeon)."]}}